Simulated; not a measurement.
{"formula": "LaYIr4Si4", "space_group": "P4/mmm", "property": "Bader charges", "method": {"name": "r²SCAN, with Bader's analysis of the density", "program": "our DFT code", "known_error": "In our tests on over 100 crystals, our DFT code's and VASP's mean charges of an element differed by 0.01 e in the median, and by about 0.3 e at most, in perchlorates, where our DFT code's match a calculation with all the electrons."}, "notes": ["A Bader charge is not an oxidation state: in a salt it's usually smaller, and in an alloy it also counts how the atoms share the space.", "Our own script averages the atoms' charges, and gives any maximum of the density on a bond between two like atoms of a non-metal or metalloid to those atoms.", "Electrons between the atoms, as in an electride, count as an atom's unless the density has a maximum there.", "The values leave out spin–orbit coupling."], "structure": {"cell": {"a": 4.092, "c": 10.162}, "sites": [["La", "1a", 0, 0, 0], ["Y", "1d", 0.5, 0.5, 0.5], ["Ir", "4i", 0, 0.5, 0.2568], ["Si", "2g", 0, 0, 0.3806], ["Si", "2h", 0.5, 0.5, 0.1327]], "relaxed_in": "r²SCAN", "starting_structure": "a guess, made by putting other elements into another crystal's structure, and relaxing or resizing it with learned potentials"}, "values": {"mean_charges_e": {"La": 1.57, "Y": 1.8, "Ir": -1.56, "Si": 0.72}, "mean_basin_volumes_Å3": {"La": 19.7, "Y": 14.4, "Ir": 21.6, "Si": 12.4}}, "ground_state": {"method": "r²SCAN", "program": "our DFT code", "energy_above_hull_meV_per_atom": 0, "magnetic_order": "none"}, "run_times": {"this_property": ["Our DFT code, r²SCAN single point with Bader charges (10 atoms, 576 k-points): 51 s on 4 vCPUs (AMD EPYC)."]}}